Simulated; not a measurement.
{"formula": "LaNi3Ga2", "space_group": "P6/mmm", "property": "Bader charges", "method": {"name": "r²SCAN, with Bader's analysis of the density", "program": "our DFT code", "known_error": "In our tests on over 100 crystals, our DFT code's and VASP's mean charges of an element differed by 0.01 e in the median, and by about 0.3 e at most, in perchlorates, where our DFT code's match a calculation with all the electrons."}, "notes": ["Sites are numbered by element in the order of the structure's list, and are given only where an element's atoms differ by 0.05 e or more.", "A Bader charge is not an oxidation state: in a salt it's usually smaller, and in an alloy it also counts how the atoms share the space.", "Our own script averages the atoms' charges, and gives any maximum of the density on a bond between two like atoms of a non-metal or metalloid to those atoms.", "Electrons between the atoms, as in an electride, count as an atom's unless the density has a maximum there."], "structure": {"cell": {"a": 9.071, "c": 3.922}, "sites": [["La", "1a", 0, 0, 0], ["La", "2d", "1/3", "2/3", 0.5], ["Ni", "3f", 0.5, 0, 0], ["Ni", "6l", 0.1779, 0.3558, 0], ["Ga", "6k", 0.3166, 0, 0.5]], "relaxed_in": "r²SCAN", "starting_structure": "a guess, made by putting other elements into another crystal's structure, and relaxing or resizing it with learned potentials"}, "values": {"mean_charges_e": {"La": 1.41, "Ni": -0.46, "Ga": -0.01}, "charges_of_unlike_sites_e": {"La1": 1.3, "La2": 1.46, "Ni1": -0.38, "Ni2": -0.5}, "mean_basin_volumes_Å3": {"La": 20.6, "Ni": 14.2, "Ga": 15.0}}, "ground_state": {"method": "r²SCAN", "program": "our DFT code", "energy_above_hull_meV_per_atom": 7, "magnetic_order": "none"}, "run_times": {"this_property": ["Our DFT code, r²SCAN single point with Bader charges (18 atoms, 468 k-points): 20 s on 16 vCPUs (AMD EPYC)."]}}